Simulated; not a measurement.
{"formula": "Cs3PO3S", "space_group": "P2_1/m", "property": "effective masses", "method": {"name": "r²SCAN without spin–orbit coupling or phonons, as the bare bands' conductivity masses, averaged over each edge's carriers at 300 K", "program": "The DFT code and BoltzTraP2 26.3.1", "known_error": "We have no test on bands as narrow as its holes', whose masses depend strongly on the functional, and whose real carriers often hop as small polarons, while in our tests the electrons' masses of 12 semiconductors were 8% off HSE06's."}, "notes": ["A carrier's mass is the harmonic mean over directions.", "The distance to the next band is the least at one k-point, among the states within 0.1 eV of the edge.", "A density-of-states mass gives the effective density of states at 300 K, and can lie under the conductivity mass where a band isn't parabolic.", "The remaining notes are on the crystal's structure and ground state.", "The gap in r²SCAN is typically 20 to 30% too narrow, by our tests."], "structure": {"cell": {"a": 6.788, "b": 6.281, "c": 9.423, "beta": 98.58}, "sites": [["Cs", "2e", 0.1808, 0.25, 0.027], ["Cs", "2e", 0.2465, 0.25, 0.5065], ["Cs", "2e", 0.712, 0.25, 0.241], ["P", "2e", 0.8213, 0.25, 0.7081], ["O", "2e", 0.7163, 0.25, 0.5522], ["O", "4f", 0.0515, 0.5485, 0.2578], ["S", "2e", 0.6015, 0.25, 0.8449]], "relaxed_in": "r²SCAN", "starting_structure": "a guess, made by putting other elements into another crystal's structure, and relaxing or resizing it with learned potentials"}, "values": {"electron_mass_mₑ": 0.45, "electron_masses_by_direction_mₑ": {"at 21° from [10−1]": 0.38, "along b": 0.48, "at 2° from [101]": 0.51}, "electron_density_of_states_mass_mₑ": 0.44, "effective_density_of_conduction_states_at_300_K_per_cm3": 7.3e+18, "conduction_bottom_at": "Γ", "distance_to_the_next_conduction_band_eV": 0.42, "hole_mass_mₑ": 11, "hole_masses_by_direction_mₑ": {"along b": 6.3, "at 7° from a": 11, "at 7° from the normal to the ab plane": 34}, "hole_density_of_states_mass_mₑ": 8.4, "effective_density_of_valence_states_at_300_K_per_cm3": 6.1e+20, "valence_top_at": "Γ", "distance_to_the_next_valence_band_eV": 0.0}, "ground_state": {"method": "r²SCAN", "program": "dft", "energy_above_hull_meV_per_atom": 0, "magnetic_order": "none"}, "run_times": {"this_property": ["r²SCAN single point with band energies, 6 runs (16 atoms, 24 k-points): from 8 s (bands at 50 k-points) to 25 s (bands at 320 k-points) on 16 vCPUs (AMD EPYC), summing to 92 s.", "BoltzTraP2, band interpolation and Boltzmann transport (16 atoms, 6 bands, 536 irreducible k-points): 21 s on 4 vCPUs (AMD EPYC).", "Together these used 26 vCPU-minutes."]}}